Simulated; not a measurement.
{"series": "Adsorption of the disubstituted silanes, SiH2X2, on fluorinated bixbyite Y₂O₃(111), with 3.1 bridging F per nm²", "what_changes": "the group X", "about": "These values are gathered from the members' own records, and the series may have further members that aren't given here. A pair of members is compared in the methods that have both. The methods disagree on it if two put it in opposite orders, each by more than any stated margin, and it's otherwise too close to tell if one is within that margin. Signs are counted likewise. A percentage is null where the mean size is within the margin. Agreement between methods doesn't show that they're right.", "quantities": [{"quantity": "adsorption energy, in eV", "methods_and_checks": ["Plane-wave PAW DFT, with one adsorbate in a periodic slab's cell. A learned potential proposed the poses, r²SCAN+rVV10 relaxed the best, and the other functionals took its lowest structure, which they relaxed again on metals and left as it was elsewhere, so another form may be lower in them. Each value is for the lowest structure found in which the adsorbate stays whole, counted from the clean slab and the free adsorbate, and is negative for binding. A member that reacted in every start, or in effect in its lowest structure, is missing. Reactions weren't searched for and no barrier was calculated, so a member with no remark on a lower product may be only metastable too. Members can also differ in their cell, as each one's coverage shows, and unlike surfaces in their slab's thickness and in how fully they're ended."], "members": [{"member": "SiH2I2", "note": "0.5 per nm²; Si bonded to the surface's O at 1.70 Å; the search also met a lower product of a reaction, at -3.36 eV in r²SCAN+rVV10; its class is unchecked against measurements", "r²SCAN+rVV10": -1.58, "rev-vdW-DF2": -1.22, "RPBE-D3": -1.06, "HSE06-D3": -1.91, "ωB97M-V": -1.55}, {"member": "SiH2(NEt2)2", "note": "0.5 per nm²; Si bonded to the surface's O at 1.73 Å; its class is unchecked against measurements", "r²SCAN+rVV10": -2.03, "rev-vdW-DF2": -1.58, "RPBE-D3": -1.53, "HSE06-D3": -2.34, "ωB97M-V": -2.11}, {"member": "SiH2(NHtBu)2", "note": "0.5 per nm²; N bonded to the surface's Y at 2.54 Å; its class is unchecked against measurements", "r²SCAN+rVV10": -2.13, "rev-vdW-DF2": -1.72, "RPBE-D3": -1.7, "HSE06-D3": -2.48, "ωB97M-V": -2.22}], "agreement": {"margin": 0.05, "all methods": {"on_each_member's_sign": {"agree": 3, "disagree": 0}, "on_each_pair's_order": {"agree": 3, "disagree": 0}}, "rev-vdW-DF2 against r²SCAN+rVV10": {"on_each_member's_sign": {"agree": 3, "disagree": 0}, "on_each_pair's_order": {"agree": 3, "disagree": 0}, "mean_difference": 0.407, "mean_absolute_difference_as_percent_of_the_mean_size": 21.3, "mean_absolute_difference_in_changes_between_members_as_percent_of_their_mean_size": 16.4}, "RPBE-D3 against r²SCAN+rVV10": {"on_each_member's_sign": {"agree": 3, "disagree": 0}, "on_each_pair's_order": {"agree": 3, "disagree": 0}, "mean_difference": 0.483, "mean_absolute_difference_as_percent_of_the_mean_size": 25.3, "mean_absolute_difference_in_changes_between_members_as_percent_of_their_mean_size": 16.4}, "HSE06-D3 against r²SCAN+rVV10": {"on_each_member's_sign": {"agree": 3, "disagree": 0}, "on_each_pair's_order": {"agree": 3, "disagree": 0}, "mean_difference": -0.33, "mean_absolute_difference_as_percent_of_the_mean_size": 17.2, "mean_absolute_difference_in_changes_between_members_as_percent_of_their_mean_size": 7.3}, "ωB97M-V against r²SCAN+rVV10": {"on_each_member's_sign": {"agree": 3, "disagree": 0}, "on_each_pair's_order": {"agree": 3, "disagree": 0}, "mean_difference": -0.0467, "mean_absolute_difference_as_percent_of_the_mean_size": 3.5, "mean_absolute_difference_in_changes_between_members_as_percent_of_their_mean_size": 21.8}}}]}